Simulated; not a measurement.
{"series": "Thermal ALD on CsCl-type RuSi(110) from RuH2(PF3)4", "what_changes": "the co-reactant", "about": "These values are gathered from the members' own records, and the series may have further members that aren't given here. A pair of members is compared in the methods that have both. The methods disagree on it if two put it in opposite orders, each by more than any stated margin, and it's otherwise too close to tell if one is within that margin. Signs are counted likewise. A percentage is null where the mean size is within the margin. Agreement between methods doesn't show that they're right.", "quantities": [{"quantity": "the lowest temperature at which the film grows, limited or not, in K", "methods_and_checks": ["Our own mean-field simulations of thermal ALD on one face of the film, every 25 °C from 50 to 650 °C, with rate constants from plane-wave DFT: rev-vdW-DF2's structures and vibrations, and each functional's single points. Doses are 10 Pa of the precursor for 2 s and 100 Pa of each co-reactant for 10 s. optB88-vdW is close kin to rev-vdW-DF2, and RPBE has no dispersion, which can give a molecule a false barrier to landing. The model has only the film's own surface and buries free carbon only where a quantity says so, so it can miss the decomposition that ends a real window. It assumes that by-products never return, so that an uphill cycle can run, that a dose of Si or B limits itself, and that just one layer of a compound film can react in a cycle, and mixes freely. It also assumes that H and a co-reactant's own species don't crowd the precursor's, though in DFT's layers they do. Many windows rest on that, so a note gives rev-vdW-DF2's value with shared crowding where it differs. Each cycle has its own list of steps, whose choice can change a carbon-bearing precursor's growth hundreds of times, and decide whether there is any. A full layer can jam, since a step's products need their whole size in it, which can give a false lack of growth. Growth can be very sensitive to those sizes: making one residue 7% smaller cut one cycle's a hundredfold, and giving fragments that differ only in H their own sizes, in place of one, moved some onsets by over 200 K, in several functionals alike. Growth counts as the film's where it's near its composition, the precursor doesn't go on depositing with its residues, and no one foreign solid stays favoured, with over one atom a nm² of its foreign elements on the face, through all the doses (in unlimited growth, the precursor's) of the last cycle, or of most of the last ones where they swing. One usually is after some dose, so a real film may be impure. Growth doesn't count as self-limited where a longer dose of the precursor, or of a co-reactant with Al or Zn, was found to raise the deposit steeply, to several layers. All four functionals put every checked deposition from a halide, a carbonyl or RuO4 too far uphill, by about half of its enthalpy's mean size, so a lack of growth, or etching, may be false even where they agree. This model missed our pass mark against published processes (70% of each outcome right, and temperatures within 50 K, better than guessing their median and 75% in order). So did an earlier version, whose cases guided its changes. It ran at its own doses, on flat faces, and is fitted to no case, but wasn't built blind to any. Growth counted, self-limited or not, at any temperature that the paper tried, unless one foreign solid stayed favoured. The figures are rev-vdW-DF2's. Its new cases are too few for a pass. Of 6 processes that grew the metal, it grew it in 3, but all of those are just old cases with one more dose. In 6 that grew an oxide or a nitride, it grew no metal, but nothing else either. For 7 precursors, its temperatures of decomposition were a mean 219 K from the published ones (42% of the absolute temperature; +162 K with its sign), or 120 K (23%; +40 K) if their carbon can become graphite, against 85 K for guessing their median. Many of the published ones are only upper bounds, and one is disputed. On the old cases, which are no test of the changes, it grew the metal in 19 of the 24 that did (RPBE in 4, and rev-vdW-DF2 in 2 if every adsorbate crowds every other), and wrongly in 3 of the 11 that didn't. It was off by 78 K (16%; +58 K) in 18 lowest reported temperatures of growth, against 47 K for guessing, and by 267 K (50%; +255 K) in 8 of decomposition, or 126 K (24%; +37 K) with graphite, against 86 K. Temperatures outside 50 to 650 °C count as those ends, and without graphite 9 of the 15 precursors didn't decompose below 650 °C. Most of the processes that grew the metal burn the ligands of Ru, Rh or Ir, and none confirms the model's growth from a chloride, or of a silicide or an aluminide. The model also missed our pass mark on published processes for Co, Cu, Ni, Pt, W and four nitrides, with no silicide or aluminide among them. They were listed beforehand, but the model was then changed after runs on closely related cycles, and a few weren't calculated. In rev-vdW-DF2 it grew the metal in 13 of 15 that did (7 if every adsorbate crowds every other, and 4 in RPBE), though two of those were only a Cu precursor's own decomposition. The count stayed at 13 until more of nitrogen's steps were added, which made it 14, but that came after these results had been seen, so the gain is no test. It grew the metal in just 2 of 12 more that had been set aside as poorer tests. It grew a conducting nitride in 2 of 10 that did, and only from 450 °C. Of 28 that gave an oxide, another nitride or nothing, it wrongly grew the conductor in 11 (4 with that crowding), and nothing in 14. With O₂ or O₃ as the only co-reactant, all 12 processes of Co, Cu, Ni and W really gave oxides, but it gave the metal in 7. It was off by a mean 122 K (23% of the absolute temperature; +89 K with its sign) in 11 lowest reported temperatures of growth, most of all on the nitrides, against 79 K for guessing their median. In 11 temperatures of decomposition, many only bounds and none on Cu or Ni, it was off by 264 K (51%; +264 K), or 135 K (26%; +84 K) with graphite, against 66 K. Those figures count as 650 °C the 2 that didn't grow below that, and the 7 that didn't decompose (1 with graphite)."], "members": [{"member": "Si2H6", "note": "None up to 923 K in rev-vdW-DF2, r²SCAN+rVV10, optB88-vdW and RPBE. Any metal from the precursor by itself grows at this compound face's rates, though it would soon cover the face, so such growth may be false. Growth counts as self-limited at 575 °C in rev-vdW-DF2, though it's unlimited at a lower temperature. Only thresholds tell the two apart, so it may still rise in step with the dose."}, {"member": "Si3H8", "note": "None up to 923 K in rev-vdW-DF2, r²SCAN+rVV10, optB88-vdW and RPBE. Any metal from the precursor by itself grows at this compound face's rates, though it would soon cover the face, so such growth may be false. Growth counts as self-limited at 575 °C in rev-vdW-DF2, though it's unlimited at a lower temperature. Only thresholds tell the two apart, so it may still rise in step with the dose."}, {"member": "SiCl4 and then H2", "note": "None up to 923 K in optB88-vdW and RPBE. With shared crowding, none. How much of it would form wasn't calculated. At 150 °C rev-vdW-DF2 favours solid RuP2 after RuH2(PF3)4, by 0.11 eV an atom; and RuP2 after SiCl4, by 0.09 eV an atom. The model keeps such atoms on top, for another dose to remove, so a real film may be less pure, or that solid. At 150 °C in rev-vdW-DF2 the deposit's ratio of Si to Ru is over an eighth off 1, so some or all of it is another silicide or the metal, though it counts as RuSi. Any metal from the precursor by itself grows at this compound face's rates, though it would soon cover the face, so such growth may be false. In rev-vdW-DF2 at 150 °C more of the metal goes into Ru2Si3 than into RuSi. It counts as the film because the whole deposit is within 9 at.% of its composition. Growth counts as self-limited at 300 to 475 °C in rev-vdW-DF2; 275 to 375 °C in optB88-vdW, though it's unlimited at a lower temperature. Only thresholds tell the two apart, so it may still rise in step with the dose.", "r²SCAN+rVV10": 448.0}, {"member": "SiH2Cl2", "note": "None up to 923 K in rev-vdW-DF2, r²SCAN+rVV10, optB88-vdW and RPBE. Any metal from the precursor by itself grows at this compound face's rates, though it would soon cover the face, so such growth may be false. Growth counts as self-limited at 575 °C in rev-vdW-DF2, though it's unlimited at a lower temperature. Only thresholds tell the two apart, so it may still rise in step with the dose."}, {"member": "SiH2I2", "note": "None up to 923 K in rev-vdW-DF2, r²SCAN+rVV10, optB88-vdW and RPBE. Any metal from the precursor by itself grows at this compound face's rates, though it would soon cover the face, so such growth may be false. Growth counts as self-limited at 575 °C in rev-vdW-DF2, though it's unlimited at a lower temperature. Only thresholds tell the two apart, so it may still rise in step with the dose."}, {"member": "SiH3CH3", "note": "None up to 923 K in rev-vdW-DF2, r²SCAN+rVV10, optB88-vdW and RPBE. Any metal from the precursor by itself grows at this compound face's rates, though it would soon cover the face, so such growth may be false. Growth counts as self-limited at 300 and 475 to 525 °C in rev-vdW-DF2; 275 °C in optB88-vdW, though it's unlimited at a lower temperature. Only thresholds tell the two apart, so it may still rise in step with the dose. "}, {"member": "SiH3Cl", "note": "None up to 923 K in rev-vdW-DF2, r²SCAN+rVV10, optB88-vdW and RPBE. Any metal from the precursor by itself grows at this compound face's rates, though it would soon cover the face, so such growth may be false. Growth counts as self-limited at 575 °C in rev-vdW-DF2, though it's unlimited at a lower temperature. Only thresholds tell the two apart, so it may still rise in step with the dose. Near or below the simulated amounts of SiCl*, DFT's layers rebuild the face or react, so their saturation is unsure, and a real face may go on reacting."}, {"member": "SiH3N(CH3)2", "note": "None up to 923 K in rev-vdW-DF2, r²SCAN+rVV10, optB88-vdW and RPBE. Any metal from the precursor by itself grows at this compound face's rates, though it would soon cover the face, so such growth may be false. Growth counts as self-limited at 300 to 575 °C in rev-vdW-DF2; 275 to 475 °C in optB88-vdW, though it's unlimited at a lower temperature. Only thresholds tell the two apart, so it may still rise in step with the dose."}, {"member": "SiH4", "note": "None up to 923 K in rev-vdW-DF2, r²SCAN+rVV10, optB88-vdW and RPBE. Any metal from the precursor by itself grows at this compound face's rates, though it would soon cover the face, so such growth may be false. Growth counts as self-limited at 575 °C in rev-vdW-DF2, though it's unlimited at a lower temperature. Only thresholds tell the two apart, so it may still rise in step with the dose."}, {"member": "SiH4 and then H2", "note": "None up to 923 K in rev-vdW-DF2, r²SCAN+rVV10, optB88-vdW and RPBE. Any metal from the precursor by itself grows at this compound face's rates, though it would soon cover the face, so such growth may be false. Growth counts as self-limited at 300 to 625 °C in rev-vdW-DF2; 500 to 600 °C in r²SCAN+rVV10; 275 to 550 °C in optB88-vdW, though it's unlimited at a lower temperature. Only thresholds tell the two apart, so it may still rise in step with the dose."}, {"member": "SiHCl3 and then H2", "note": "None up to 923 K in optB88-vdW and RPBE. How much of it would form wasn't calculated. At 125 °C rev-vdW-DF2 favours solid RuP2 after RuH2(PF3)4, by 0.11 eV an atom; and RuP2 after SiHCl3, by 0.11 eV an atom. The model keeps such atoms on top, for another dose to remove, so a real film may be less pure, or that solid. At 125 °C in rev-vdW-DF2 the deposit's ratio of Si to Ru is over an eighth off 1, so some or all of it is another silicide or the metal, though it counts as RuSi. Any metal from the precursor by itself grows at this compound face's rates, though it would soon cover the face, so such growth may be false. In rev-vdW-DF2 at 125 °C more of the metal goes into Ru2Si3 than into RuSi. It counts as the film because the whole deposit is within 9 at.% of its composition. Growth counts as self-limited at 300 to 625 °C in rev-vdW-DF2; 500 to 600 °C in r²SCAN+rVV10; 275 to 400 °C in optB88-vdW, though it's unlimited at a lower temperature. Only thresholds tell the two apart, so it may still rise in step with the dose. In rev-vdW-DF2 at 275 to 350 °C a dose converts or removes nearly all of the main solid in the one layer within reach, so with a deeper reach it might go on."}]}, {"quantity": "the width of the film's window of self-limited growth up to 400 °C, in K (25 for each temperature in it)", "methods_and_checks": ["Our own mean-field simulations of thermal ALD on one face of the film, every 25 °C from 50 to 650 °C, with rate constants from plane-wave DFT: rev-vdW-DF2's structures and vibrations, and each functional's single points. Doses are 10 Pa of the precursor for 2 s and 100 Pa of each co-reactant for 10 s. optB88-vdW is close kin to rev-vdW-DF2, and RPBE has no dispersion, which can give a molecule a false barrier to landing. The model has only the film's own surface and buries free carbon only where a quantity says so, so it can miss the decomposition that ends a real window. It assumes that by-products never return, so that an uphill cycle can run, that a dose of Si or B limits itself, and that just one layer of a compound film can react in a cycle, and mixes freely. It also assumes that H and a co-reactant's own species don't crowd the precursor's, though in DFT's layers they do. Many windows rest on that, so a note gives rev-vdW-DF2's value with shared crowding where it differs. Each cycle has its own list of steps, whose choice can change a carbon-bearing precursor's growth hundreds of times, and decide whether there is any. A full layer can jam, since a step's products need their whole size in it, which can give a false lack of growth. Growth can be very sensitive to those sizes: making one residue 7% smaller cut one cycle's a hundredfold, and giving fragments that differ only in H their own sizes, in place of one, moved some onsets by over 200 K, in several functionals alike. Growth counts as the film's where it's near its composition, the precursor doesn't go on depositing with its residues, and no one foreign solid stays favoured, with over one atom a nm² of its foreign elements on the face, through all the doses (in unlimited growth, the precursor's) of the last cycle, or of most of the last ones where they swing. One usually is after some dose, so a real film may be impure. Growth doesn't count as self-limited where a longer dose of the precursor, or of a co-reactant with Al or Zn, was found to raise the deposit steeply, to several layers. All four functionals put every checked deposition from a halide, a carbonyl or RuO4 too far uphill, by about half of its enthalpy's mean size, so a lack of growth, or etching, may be false even where they agree. This model missed our pass mark against published processes (70% of each outcome right, and temperatures within 50 K, better than guessing their median and 75% in order). So did an earlier version, whose cases guided its changes. It ran at its own doses, on flat faces, and is fitted to no case, but wasn't built blind to any. Growth counted, self-limited or not, at any temperature that the paper tried, unless one foreign solid stayed favoured. The figures are rev-vdW-DF2's. Its new cases are too few for a pass. Of 6 processes that grew the metal, it grew it in 3, but all of those are just old cases with one more dose. In 6 that grew an oxide or a nitride, it grew no metal, but nothing else either. For 7 precursors, its temperatures of decomposition were a mean 219 K from the published ones (42% of the absolute temperature; +162 K with its sign), or 120 K (23%; +40 K) if their carbon can become graphite, against 85 K for guessing their median. Many of the published ones are only upper bounds, and one is disputed. On the old cases, which are no test of the changes, it grew the metal in 19 of the 24 that did (RPBE in 4, and rev-vdW-DF2 in 2 if every adsorbate crowds every other), and wrongly in 3 of the 11 that didn't. It was off by 78 K (16%; +58 K) in 18 lowest reported temperatures of growth, against 47 K for guessing, and by 267 K (50%; +255 K) in 8 of decomposition, or 126 K (24%; +37 K) with graphite, against 86 K. Temperatures outside 50 to 650 °C count as those ends, and without graphite 9 of the 15 precursors didn't decompose below 650 °C. Most of the processes that grew the metal burn the ligands of Ru, Rh or Ir, and none confirms the model's growth from a chloride, or of a silicide or an aluminide. The model also missed our pass mark on published processes for Co, Cu, Ni, Pt, W and four nitrides, with no silicide or aluminide among them. They were listed beforehand, but the model was then changed after runs on closely related cycles, and a few weren't calculated. In rev-vdW-DF2 it grew the metal in 13 of 15 that did (7 if every adsorbate crowds every other, and 4 in RPBE), though two of those were only a Cu precursor's own decomposition. The count stayed at 13 until more of nitrogen's steps were added, which made it 14, but that came after these results had been seen, so the gain is no test. It grew the metal in just 2 of 12 more that had been set aside as poorer tests. It grew a conducting nitride in 2 of 10 that did, and only from 450 °C. Of 28 that gave an oxide, another nitride or nothing, it wrongly grew the conductor in 11 (4 with that crowding), and nothing in 14. With O₂ or O₃ as the only co-reactant, all 12 processes of Co, Cu, Ni and W really gave oxides, but it gave the metal in 7. It was off by a mean 122 K (23% of the absolute temperature; +89 K with its sign) in 11 lowest reported temperatures of growth, most of all on the nitrides, against 79 K for guessing their median. In 11 temperatures of decomposition, many only bounds and none on Cu or Ni, it was off by 264 K (51%; +264 K), or 135 K (26%; +84 K) with graphite, against 66 K. Those figures count as 650 °C the 2 that didn't grow below that, and the 7 that didn't decompose (1 with graphite)."], "members": [{"member": "Si2H6", "note": "Any metal from the precursor by itself grows at this compound face's rates, though it would soon cover the face, so such growth may be false. Growth counts as self-limited at 575 °C in rev-vdW-DF2, though it's unlimited at a lower temperature. Only thresholds tell the two apart, so it may still rise in step with the dose.", "rev-vdW-DF2": 0.0, "r²SCAN+rVV10": 0.0, "optB88-vdW": 0.0, "RPBE": 0.0}, {"member": "Si3H8", "note": "Any metal from the precursor by itself grows at this compound face's rates, though it would soon cover the face, so such growth may be false. Growth counts as self-limited at 575 °C in rev-vdW-DF2, though it's unlimited at a lower temperature. Only thresholds tell the two apart, so it may still rise in step with the dose.", "rev-vdW-DF2": 0.0, "r²SCAN+rVV10": 0.0, "optB88-vdW": 0.0, "RPBE": 0.0}, {"member": "SiCl4 and then H2", "note": "With shared crowding, 0 K. At 150 °C rev-vdW-DF2 favours solid RuP2 after RuH2(PF3)4, by 0.11 eV an atom; and RuP2 after SiCl4, by 0.09 eV an atom. The model keeps such atoms on top, for another dose to remove, so a real film may be less pure, or that solid. At 150 °C in rev-vdW-DF2 the deposit's ratio of Si to Ru is over an eighth off 1, so some or all of it is another silicide or the metal, though it counts as RuSi. Any metal from the precursor by itself grows at this compound face's rates, though it would soon cover the face, so such growth may be false. In rev-vdW-DF2 at 150 °C more of the metal goes into Ru2Si3 than into RuSi. It counts as the film because the whole deposit is within 9 at.% of its composition. Growth counts as self-limited at 300 to 475 °C in rev-vdW-DF2; 275 to 375 °C in optB88-vdW, though it's unlimited at a lower temperature. Only thresholds tell the two apart, so it may still rise in step with the dose.", "optB88-vdW": 0.0, "RPBE": 0.0}, {"member": "SiH2Cl2", "note": "Any metal from the precursor by itself grows at this compound face's rates, though it would soon cover the face, so such growth may be false. Growth counts as self-limited at 575 °C in rev-vdW-DF2, though it's unlimited at a lower temperature. Only thresholds tell the two apart, so it may still rise in step with the dose.", "rev-vdW-DF2": 0.0, "r²SCAN+rVV10": 0.0, "optB88-vdW": 0.0, "RPBE": 0.0}, {"member": "SiH2I2", "note": "Any metal from the precursor by itself grows at this compound face's rates, though it would soon cover the face, so such growth may be false. Growth counts as self-limited at 575 °C in rev-vdW-DF2, though it's unlimited at a lower temperature. Only thresholds tell the two apart, so it may still rise in step with the dose.", "rev-vdW-DF2": 0.0, "r²SCAN+rVV10": 0.0, "optB88-vdW": 0.0, "RPBE": 0.0}, {"member": "SiH3CH3", "note": "Any metal from the precursor by itself grows at this compound face's rates, though it would soon cover the face, so such growth may be false. Growth counts as self-limited at 300 and 475 to 525 °C in rev-vdW-DF2; 275 °C in optB88-vdW, though it's unlimited at a lower temperature. Only thresholds tell the two apart, so it may still rise in step with the dose. ", "rev-vdW-DF2": 0.0, "r²SCAN+rVV10": 0.0, "optB88-vdW": 0.0, "RPBE": 0.0}, {"member": "SiH3Cl", "note": "Any metal from the precursor by itself grows at this compound face's rates, though it would soon cover the face, so such growth may be false. Growth counts as self-limited at 575 °C in rev-vdW-DF2, though it's unlimited at a lower temperature. Only thresholds tell the two apart, so it may still rise in step with the dose. Near or below the simulated amounts of SiCl*, DFT's layers rebuild the face or react, so their saturation is unsure, and a real face may go on reacting.", "rev-vdW-DF2": 0.0, "r²SCAN+rVV10": 0.0, "optB88-vdW": 0.0, "RPBE": 0.0}, {"member": "SiH3N(CH3)2", "note": "Any metal from the precursor by itself grows at this compound face's rates, though it would soon cover the face, so such growth may be false. Growth counts as self-limited at 300 to 575 °C in rev-vdW-DF2; 275 to 475 °C in optB88-vdW, though it's unlimited at a lower temperature. Only thresholds tell the two apart, so it may still rise in step with the dose.", "rev-vdW-DF2": 0.0, "r²SCAN+rVV10": 0.0, "optB88-vdW": 0.0, "RPBE": 0.0}, {"member": "SiH4", "note": "Any metal from the precursor by itself grows at this compound face's rates, though it would soon cover the face, so such growth may be false. Growth counts as self-limited at 575 °C in rev-vdW-DF2, though it's unlimited at a lower temperature. Only thresholds tell the two apart, so it may still rise in step with the dose.", "rev-vdW-DF2": 0.0, "r²SCAN+rVV10": 0.0, "optB88-vdW": 0.0, "RPBE": 0.0}, {"member": "SiH4 and then H2", "note": "Any metal from the precursor by itself grows at this compound face's rates, though it would soon cover the face, so such growth may be false. Growth counts as self-limited at 300 to 625 °C in rev-vdW-DF2; 500 to 600 °C in r²SCAN+rVV10; 275 to 550 °C in optB88-vdW, though it's unlimited at a lower temperature. Only thresholds tell the two apart, so it may still rise in step with the dose.", "rev-vdW-DF2": 0.0, "r²SCAN+rVV10": 0.0, "optB88-vdW": 0.0, "RPBE": 0.0}, {"member": "SiHCl3 and then H2", "note": "With shared crowding, 50 K. At 125 °C rev-vdW-DF2 favours solid RuP2 after RuH2(PF3)4, by 0.11 eV an atom; and RuP2 after SiHCl3, by 0.11 eV an atom. The model keeps such atoms on top, for another dose to remove, so a real film may be less pure, or that solid. At 125 °C in rev-vdW-DF2 the deposit's ratio of Si to Ru is over an eighth off 1, so some or all of it is another silicide or the metal, though it counts as RuSi. Any metal from the precursor by itself grows at this compound face's rates, though it would soon cover the face, so such growth may be false. In rev-vdW-DF2 at 125 °C more of the metal goes into Ru2Si3 than into RuSi. It counts as the film because the whole deposit is within 9 at.% of its composition. Growth counts as self-limited at 300 to 625 °C in rev-vdW-DF2; 500 to 600 °C in r²SCAN+rVV10; 275 to 400 °C in optB88-vdW, though it's unlimited at a lower temperature. Only thresholds tell the two apart, so it may still rise in step with the dose. In rev-vdW-DF2 at 275 to 350 °C a dose converts or removes nearly all of the main solid in the one layer within reach, so with a deeper reach it might go on.", "r²SCAN+rVV10": 75.0, "optB88-vdW": 0.0, "RPBE": 0.0}]}]}